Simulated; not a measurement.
{"series": "Thermal ALD on NiSi(111) with SiH3CH3", "what_changes": "the metal's precursor", "about": "These values are gathered from the members' own records, and the series may have further members that aren't given here. A pair of members is compared in the methods that have both. The methods disagree on it if two put it in opposite orders, each by more than any stated margin, and it's otherwise too close to tell if one is within that margin. Signs are counted likewise. A percentage is null where the mean size is within the margin. Agreement between methods doesn't show that they're right.", "quantities": [{"quantity": "the lowest temperature at which the precursor by itself goes on depositing its metal, or a carbide, nitride, oxide or phosphide of it, in K", "methods_and_checks": ["Our own mean-field simulations of thermal ALD on one face of the film, every 25 °C from 50 to 650 °C, with rate constants from plane-wave DFT: rev-vdW-DF2's structures and vibrations, and each functional's single points. Doses are 10 Pa of the precursor for 2 s and 100 Pa of each co-reactant for 10 s. optB88-vdW is close kin to rev-vdW-DF2, and RPBE has no dispersion, which can give a molecule a false barrier to landing. The model has only the film's own surface and buries free carbon only where a quantity says so, so it can miss the decomposition that ends a real window. It assumes that by-products never return, so that an uphill cycle can run, that a dose of Si or B limits itself, and that just one layer of a compound film can react in a cycle, and mixes freely. It also assumes that H and a co-reactant's own species don't crowd the precursor's, though in DFT's layers they do. Many windows rest on that, so a note gives rev-vdW-DF2's value with shared crowding where it differs. Each cycle has its own list of steps, whose choice can change a carbon-bearing precursor's growth hundreds of times, and decide whether there is any. A full layer can jam, since a step's products need their whole size in it, which can give a false lack of growth. Growth can be very sensitive to those sizes: making one residue 7% smaller cut one cycle's a hundredfold, and giving fragments that differ only in H their own sizes, in place of one, moved some onsets by over 200 K, in several functionals alike. Growth counts as the film's where it's near its composition, the precursor doesn't go on depositing with its residues, and no one foreign solid stays favoured, with over one atom a nm² of its foreign elements on the face, through all the doses (in unlimited growth, the precursor's) of the last cycle, or of most of the last ones where they swing. One usually is after some dose, so a real film may be impure. Growth doesn't count as self-limited where a longer dose of the precursor, or of a co-reactant with Al or Zn, was found to raise the deposit steeply, to several layers. All four functionals put every checked deposition from a halide, a carbonyl or RuO4 too far uphill, by about half of its enthalpy's mean size, so a lack of growth, or etching, may be false even where they agree. This model missed our pass mark against published processes (70% of each outcome right, and temperatures within 50 K, better than guessing their median and 75% in order). So did an earlier version, whose cases guided its changes. It ran at its own doses, on flat faces, and is fitted to no case, but wasn't built blind to any. Growth counted, self-limited or not, at any temperature that the paper tried, unless one foreign solid stayed favoured. The figures are rev-vdW-DF2's. Its new cases are too few for a pass. Of 6 processes that grew the metal, it grew it in 3, but all of those are just old cases with one more dose. In 6 that grew an oxide or a nitride, it grew no metal, but nothing else either. For 7 precursors, its temperatures of decomposition were a mean 219 K from the published ones (42% of the absolute temperature; +162 K with its sign), or 120 K (23%; +40 K) if their carbon can become graphite, against 85 K for guessing their median. Many of the published ones are only upper bounds, and one is disputed. On the old cases, which are no test of the changes, it grew the metal in 19 of the 24 that did (RPBE in 4, and rev-vdW-DF2 in 2 if every adsorbate crowds every other), and wrongly in 3 of the 11 that didn't. It was off by 78 K (16%; +58 K) in 18 lowest reported temperatures of growth, against 47 K for guessing, and by 267 K (50%; +255 K) in 8 of decomposition, or 126 K (24%; +37 K) with graphite, against 86 K. Temperatures outside 50 to 650 °C count as those ends, and without graphite 9 of the 15 precursors didn't decompose below 650 °C. Most of the processes that grew the metal burn the ligands of Ru, Rh or Ir, and none confirms the model's growth from a chloride, or of a silicide or an aluminide. The model also missed our pass mark on published processes for Co, Cu, Ni, Pt, W and four nitrides, with no silicide or aluminide among them. They were listed beforehand, but the model was then changed after runs on closely related cycles, and a few weren't calculated. In rev-vdW-DF2 it grew the metal in 13 of 15 that did (7 if every adsorbate crowds every other, and 4 in RPBE), though two of those were only a Cu precursor's own decomposition. The count stayed at 13 until more of nitrogen's steps were added, which made it 14, but that came after these results had been seen, so the gain is no test. It grew the metal in just 2 of 12 more that had been set aside as poorer tests. It grew a conducting nitride in 2 of 10 that did, and only from 450 °C. Of 28 that gave an oxide, another nitride or nothing, it wrongly grew the conductor in 11 (4 with that crowding), and nothing in 14. With O₂ or O₃ as the only co-reactant, all 12 processes of Co, Cu, Ni and W really gave oxides, but it gave the metal in 7. It was off by a mean 122 K (23% of the absolute temperature; +89 K with its sign) in 11 lowest reported temperatures of growth, most of all on the nitrides, against 79 K for guessing their median. In 11 temperatures of decomposition, many only bounds and none on Cu or Ni, it was off by 264 K (51%; +264 K), or 135 K (26%; +84 K) with graphite, against 66 K. Those figures count as 650 °C the 2 that didn't grow below that, and the 7 that didn't decompose (1 with graphite)."], "members": [{"member": "Ni(CH2CHCH2)2", "note": "With shared crowding, 673 K. Any metal from the precursor by itself grows at this compound face's rates, though it would soon cover the face, so such growth may be false. The precursor's carbon has no sink in the model's main runs, so any that stays shuts the face, and limits the growth by assumption. A lack of deposition by the precursor alone, or a window's upper end, is therefore no sign that it's stable. In the other limit, if its carbon can also become graphite with no barrier, which may be too easy, the precursor alone first goes on depositing at 325 °C in rev-vdW-DF2. Only bare C atoms and chains become graphite, so any other fragments can jam the face, and delay that by over 100 K.", "rev-vdW-DF2": 573.0, "RPBE": 648.0}, {"member": "Ni(CH2CHCH2)Cp", "note": "No temperature can be given in rev-vdW-DF2, r²SCAN+rVV10, optB88-vdW and RPBE. The precursor's carbon has no sink in the model's main runs, so any that stays shuts the face, and limits the growth by assumption. A lack of deposition by the precursor alone, or a window's upper end, is therefore no sign that it's stable. In the other limit, if its carbon can also become graphite with no barrier, which may be too easy, the precursor alone still stops up to 650 °C in rev-vdW-DF2. Other residues, or fragments that don't reach bare C, can still shut the face, so that is no sign of stability either."}, {"member": "Ni(CO)4", "note": "No temperature can be given in RPBE. Any metal from the precursor by itself grows at this compound face's rates, though it would soon cover the face, so such growth may be false. The precursor's carbon has no sink in the model's main runs, so any that stays shuts the face, and limits the growth by assumption. A lack of deposition by the precursor alone, or a window's upper end, is therefore no sign that it's stable. In the other limit, if its carbon can also become graphite with no barrier, which may be too easy, the precursor alone first goes on depositing at 250 °C in rev-vdW-DF2. Only bare C atoms and chains become graphite, so any other fragments can jam the face, and delay that by over 100 K.", "rev-vdW-DF2": 523.0, "r²SCAN+rVV10": 548.0, "optB88-vdW": 548.0}, {"member": "Ni(EtCp)2", "note": "No temperature can be given in RPBE. With shared crowding, none. Any metal from the precursor by itself grows at this compound face's rates, though it would soon cover the face, so such growth may be false. The precursor's carbon has no sink in the model's main runs, so any that stays shuts the face, and limits the growth by assumption. A lack of deposition by the precursor alone, or a window's upper end, is therefore no sign that it's stable. In the other limit, if its carbon can also become graphite with no barrier, which may be too easy, the precursor alone first goes on depositing at 325 °C in rev-vdW-DF2. Only bare C atoms and chains become graphite, so any other fragments can jam the face, and delay that by over 100 K.", "r²SCAN+rVV10": 698.0, "optB88-vdW": 573.0}, {"member": "Ni(Me-amd)2", "note": "With shared crowding, 448 K. Any metal from the precursor by itself grows at this compound face's rates, though it would soon cover the face, so such growth may be false. As the precursor lands, a ligand already lets go of much of its hold on the metal, so its binding includes that, and its first barriers aren't those of the whole molecule. Whether a search finds such a form is partly chance, and can make similar precursors' binding differ by over 2 eV. The precursor's carbon has no sink in the model's main runs, so any that stays shuts the face, and limits the growth by assumption. A lack of deposition by the precursor alone, or a window's upper end, is therefore no sign that it's stable. In the other limit, if its carbon can also become graphite with no barrier, which may be too easy, the precursor alone first goes on depositing at 150 °C in rev-vdW-DF2. Only bare C atoms and chains become graphite, so any other fragments can jam the face, and delay that by over 100 K.", "rev-vdW-DF2": 423.0, "r²SCAN+rVV10": 423.0, "optB88-vdW": 448.0, "RPBE": 523.0}, {"member": "Ni(PF3)4", "note": "None up to 923 K in rev-vdW-DF2, r²SCAN+rVV10, optB88-vdW and RPBE."}, {"member": "Ni(acac)2", "note": "No temperature can be given in rev-vdW-DF2, r²SCAN+rVV10 and RPBE. With shared crowding, 823 K. Any metal from the precursor by itself grows at this compound face's rates, though it would soon cover the face, so such growth may be false. The precursor's carbon has no sink in the model's main runs, so any that stays shuts the face, and limits the growth by assumption. A lack of deposition by the precursor alone, or a window's upper end, is therefore no sign that it's stable. In the other limit, if its carbon can also become graphite with no barrier, which may be too easy, the precursor alone still stops up to 650 °C in rev-vdW-DF2. Other residues, or fragments that don't reach bare C, can still shut the face, so that is no sign of stability either. Near or below the simulated amounts of O*, DFT's layers rebuild the face or react, so their saturation is unsure, and a real face may go on reacting.", "optB88-vdW": 923.0}, {"member": "Ni(dmap)2", "note": "No temperature can be given in rev-vdW-DF2, r²SCAN+rVV10, optB88-vdW and RPBE. As the precursor lands, a ligand already lets go of much of its hold on the metal, so its binding includes that, and its first barriers aren't those of the whole molecule. Whether a search finds such a form is partly chance, and can make similar precursors' binding differ by over 2 eV. The precursor's carbon has no sink in the model's main runs, so any that stays shuts the face, and limits the growth by assumption. A lack of deposition by the precursor alone, or a window's upper end, is therefore no sign that it's stable. In the other limit, if its carbon can also become graphite with no barrier, which may be too easy, the precursor alone still stops up to 650 °C in rev-vdW-DF2. Other residues, or fragments that don't reach bare C, can still shut the face, so that is no sign of stability either. Near or below the simulated amounts of O*, DFT's layers rebuild the face or react, so their saturation is unsure, and a real face may go on reacting."}, {"member": "Ni(iPr-amd)2", "note": "No temperature can be given in rev-vdW-DF2, r²SCAN+rVV10 and RPBE. With shared crowding, 648 K. Any metal from the precursor by itself grows at this compound face's rates, though it would soon cover the face, so such growth may be false. At 550 to 600 °C in optB88-vdW the deposit rises in step with the precursor's dose, though the precursor alone deposits almost nothing. That run has only the shared steps, and may crowd the precursor's own O, N or Si differently, so either result may be false. As the precursor lands, a ligand already lets go of much of its hold on the metal, so its binding includes that, and its first barriers aren't those of the whole molecule. Whether a search finds such a form is partly chance, and can make similar precursors' binding differ by over 2 eV. The precursor's carbon has no sink in the model's main runs, so any that stays shuts the face, and limits the growth by assumption. A lack of deposition by the precursor alone, or a window's upper end, is therefore no sign that it's stable. In the other limit, if its carbon can also become graphite with no barrier, which may be too easy, the precursor alone first goes on depositing at 375 °C in rev-vdW-DF2. Only bare C atoms and chains become graphite, so any other fragments can jam the face, and delay that by over 100 K.", "optB88-vdW": 748.0}, {"member": "Ni(iPr-dad)2", "note": "No temperature can be given in r²SCAN+rVV10 and RPBE. With shared crowding, 673 K. Any metal from the precursor by itself grows at this compound face's rates, though it would soon cover the face, so such growth may be false. The precursor's carbon has no sink in the model's main runs, so any that stays shuts the face, and limits the growth by assumption. A lack of deposition by the precursor alone, or a window's upper end, is therefore no sign that it's stable. In the other limit, if its carbon can also become graphite with no barrier, which may be too easy, the precursor alone first goes on depositing at 375 °C in rev-vdW-DF2. Only bare C atoms and chains become graphite, so any other fragments can jam the face, and delay that by over 100 K.", "rev-vdW-DF2": 873.0, "optB88-vdW": 873.0}, {"member": "Ni(tmeda)Cl2", "note": "No temperature can be given in r²SCAN+rVV10 and RPBE. With shared crowding, 898 K. Any metal from the precursor by itself grows at this compound face's rates, though it would soon cover the face, so such growth may be false. The precursor's carbon has no sink in the model's main runs, so any that stays shuts the face, and limits the growth by assumption. A lack of deposition by the precursor alone, or a window's upper end, is therefore no sign that it's stable. In the other limit, if its carbon can also become graphite with no barrier, which may be too easy, the precursor alone first goes on depositing at 650 °C in rev-vdW-DF2. Only bare C atoms and chains become graphite, so any other fragments can jam the face, and delay that by over 100 K. Each functional takes free Ni(tmeda)Cl2 at its own lowest spin, with 0 unpaired electrons in rev-vdW-DF2, but 2 in r²SCAN+rVV10 and 2 in RPBE. On the face they all began from rev-vdW-DF2's spin, so one that favours another may bind it too weakly, by up to several tenths of an eV.", "rev-vdW-DF2": 923.0, "optB88-vdW": 873.0}, {"member": "NiCl2", "note": "For this halide the functionals may err downhill. rev-vdW-DF2's enthalpy of NiCl2(g) → Ni(s) + Cl2(g) at 25 °C is 0.29 eV, 63% under CCSD(T)'s 0.78 (which uses the metal's measured sublimation), and optB88-vdW's is near it. So their growth, above all by the precursor alone, may be false or begin too cold. Any metal from the precursor by itself grows at this compound face's rates, though it would soon cover the face, so such growth may be false. In rev-vdW-DF2 NiCl2's dose is over 10,000 times its vapour pressure at 50 to 275 °C, so it would probably just condense there. The model doesn't let it, so any growth there may be false.", "rev-vdW-DF2": 473.0, "r²SCAN+rVV10": 923.0, "optB88-vdW": 498.0, "RPBE": 923.0}, {"member": "NiCp(NO)", "note": "No temperature can be given in rev-vdW-DF2, r²SCAN+rVV10, optB88-vdW and RPBE. With shared crowding, 823 K. The precursor's carbon has no sink in the model's main runs, so any that stays shuts the face, and limits the growth by assumption. A lack of deposition by the precursor alone, or a window's upper end, is therefore no sign that it's stable. In the other limit, if its carbon can also become graphite with no barrier, which may be too easy, the precursor alone still stops up to 650 °C in rev-vdW-DF2. Other residues, or fragments that don't reach bare C, can still shut the face, so that is no sign of stability either. Near or below the simulated amounts of N* and O*, DFT's layers rebuild the face or react, so their saturation is unsure, and a real face may go on reacting."}, {"member": "NiCp2", "note": "No temperature can be given in rev-vdW-DF2, r²SCAN+rVV10, optB88-vdW and RPBE. With shared crowding, 898 K. The precursor's carbon has no sink in the model's main runs, so any that stays shuts the face, and limits the growth by assumption. A lack of deposition by the precursor alone, or a window's upper end, is therefore no sign that it's stable. In the other limit, if its carbon can also become graphite with no barrier, which may be too easy, the precursor alone first goes on depositing at 525 °C in rev-vdW-DF2. Only bare C atoms and chains become graphite, so any other fragments can jam the face, and delay that by over 100 K."}]}, {"quantity": "the lowest temperature at which one dose of the precursor by itself leaves a C atom a nm² in broken ligands, in K", "methods_and_checks": ["Our own mean-field simulations of thermal ALD on one face of the film, every 25 °C from 50 to 650 °C, with rate constants from plane-wave DFT: rev-vdW-DF2's structures and vibrations, and each functional's single points. Doses are 10 Pa of the precursor for 2 s and 100 Pa of each co-reactant for 10 s. optB88-vdW is close kin to rev-vdW-DF2, and RPBE has no dispersion, which can give a molecule a false barrier to landing. The model has only the film's own surface and buries free carbon only where a quantity says so, so it can miss the decomposition that ends a real window. It assumes that by-products never return, so that an uphill cycle can run, that a dose of Si or B limits itself, and that just one layer of a compound film can react in a cycle, and mixes freely. It also assumes that H and a co-reactant's own species don't crowd the precursor's, though in DFT's layers they do. Many windows rest on that, so a note gives rev-vdW-DF2's value with shared crowding where it differs. Each cycle has its own list of steps, whose choice can change a carbon-bearing precursor's growth hundreds of times, and decide whether there is any. A full layer can jam, since a step's products need their whole size in it, which can give a false lack of growth. Growth can be very sensitive to those sizes: making one residue 7% smaller cut one cycle's a hundredfold, and giving fragments that differ only in H their own sizes, in place of one, moved some onsets by over 200 K, in several functionals alike. Growth counts as the film's where it's near its composition, the precursor doesn't go on depositing with its residues, and no one foreign solid stays favoured, with over one atom a nm² of its foreign elements on the face, through all the doses (in unlimited growth, the precursor's) of the last cycle, or of most of the last ones where they swing. One usually is after some dose, so a real film may be impure. Growth doesn't count as self-limited where a longer dose of the precursor, or of a co-reactant with Al or Zn, was found to raise the deposit steeply, to several layers. All four functionals put every checked deposition from a halide, a carbonyl or RuO4 too far uphill, by about half of its enthalpy's mean size, so a lack of growth, or etching, may be false even where they agree. This model missed our pass mark against published processes (70% of each outcome right, and temperatures within 50 K, better than guessing their median and 75% in order). So did an earlier version, whose cases guided its changes. It ran at its own doses, on flat faces, and is fitted to no case, but wasn't built blind to any. Growth counted, self-limited or not, at any temperature that the paper tried, unless one foreign solid stayed favoured. The figures are rev-vdW-DF2's. Its new cases are too few for a pass. Of 6 processes that grew the metal, it grew it in 3, but all of those are just old cases with one more dose. In 6 that grew an oxide or a nitride, it grew no metal, but nothing else either. For 7 precursors, its temperatures of decomposition were a mean 219 K from the published ones (42% of the absolute temperature; +162 K with its sign), or 120 K (23%; +40 K) if their carbon can become graphite, against 85 K for guessing their median. Many of the published ones are only upper bounds, and one is disputed. On the old cases, which are no test of the changes, it grew the metal in 19 of the 24 that did (RPBE in 4, and rev-vdW-DF2 in 2 if every adsorbate crowds every other), and wrongly in 3 of the 11 that didn't. It was off by 78 K (16%; +58 K) in 18 lowest reported temperatures of growth, against 47 K for guessing, and by 267 K (50%; +255 K) in 8 of decomposition, or 126 K (24%; +37 K) with graphite, against 86 K. Temperatures outside 50 to 650 °C count as those ends, and without graphite 9 of the 15 precursors didn't decompose below 650 °C. Most of the processes that grew the metal burn the ligands of Ru, Rh or Ir, and none confirms the model's growth from a chloride, or of a silicide or an aluminide. The model also missed our pass mark on published processes for Co, Cu, Ni, Pt, W and four nitrides, with no silicide or aluminide among them. They were listed beforehand, but the model was then changed after runs on closely related cycles, and a few weren't calculated. In rev-vdW-DF2 it grew the metal in 13 of 15 that did (7 if every adsorbate crowds every other, and 4 in RPBE), though two of those were only a Cu precursor's own decomposition. The count stayed at 13 until more of nitrogen's steps were added, which made it 14, but that came after these results had been seen, so the gain is no test. It grew the metal in just 2 of 12 more that had been set aside as poorer tests. It grew a conducting nitride in 2 of 10 that did, and only from 450 °C. Of 28 that gave an oxide, another nitride or nothing, it wrongly grew the conductor in 11 (4 with that crowding), and nothing in 14. With O₂ or O₃ as the only co-reactant, all 12 processes of Co, Cu, Ni and W really gave oxides, but it gave the metal in 7. It was off by a mean 122 K (23% of the absolute temperature; +89 K with its sign) in 11 lowest reported temperatures of growth, most of all on the nitrides, against 79 K for guessing their median. In 11 temperatures of decomposition, many only bounds and none on Cu or Ni, it was off by 264 K (51%; +264 K), or 135 K (26%; +84 K) with graphite, against 66 K. Those figures count as 650 °C the 2 that didn't grow below that, and the 7 that didn't decompose (1 with graphite)."], "members": [{"member": "Ni(CH2CHCH2)2", "note": "Perhaps lower in rev-vdW-DF2, r²SCAN+rVV10, optB88-vdW and RPBE. With shared crowding, 548 K. Any metal from the precursor by itself grows at this compound face's rates, though it would soon cover the face, so such growth may be false. The precursor's carbon has no sink in the model's main runs, so any that stays shuts the face, and limits the growth by assumption. A lack of deposition by the precursor alone, or a window's upper end, is therefore no sign that it's stable. In the other limit, if its carbon can also become graphite with no barrier, which may be too easy, the precursor alone first goes on depositing at 325 °C in rev-vdW-DF2. Only bare C atoms and chains become graphite, so any other fragments can jam the face, and delay that by over 100 K.", "rev-vdW-DF2": 323.0, "r²SCAN+rVV10": 323.0, "optB88-vdW": 323.0, "RPBE": 323.0}, {"member": "Ni(CH2CHCH2)Cp", "note": "Perhaps lower in rev-vdW-DF2, r²SCAN+rVV10 and optB88-vdW. With shared crowding, 473 K. The precursor's carbon has no sink in the model's main runs, so any that stays shuts the face, and limits the growth by assumption. A lack of deposition by the precursor alone, or a window's upper end, is therefore no sign that it's stable. In the other limit, if its carbon can also become graphite with no barrier, which may be too easy, the precursor alone still stops up to 650 °C in rev-vdW-DF2. Other residues, or fragments that don't reach bare C, can still shut the face, so that is no sign of stability either.", "rev-vdW-DF2": 323.0, "r²SCAN+rVV10": 323.0, "optB88-vdW": 323.0, "RPBE": 448.0}, {"member": "Ni(CO)4", "note": "None up to 923 K in rev-vdW-DF2, r²SCAN+rVV10, optB88-vdW and RPBE. Any metal from the precursor by itself grows at this compound face's rates, though it would soon cover the face, so such growth may be false. The precursor's carbon has no sink in the model's main runs, so any that stays shuts the face, and limits the growth by assumption. A lack of deposition by the precursor alone, or a window's upper end, is therefore no sign that it's stable. In the other limit, if its carbon can also become graphite with no barrier, which may be too easy, the precursor alone first goes on depositing at 250 °C in rev-vdW-DF2. Only bare C atoms and chains become graphite, so any other fragments can jam the face, and delay that by over 100 K."}, {"member": "Ni(EtCp)2", "note": "None up to 923 K in RPBE. Perhaps lower in rev-vdW-DF2, r²SCAN+rVV10 and optB88-vdW. Any metal from the precursor by itself grows at this compound face's rates, though it would soon cover the face, so such growth may be false. The precursor's carbon has no sink in the model's main runs, so any that stays shuts the face, and limits the growth by assumption. A lack of deposition by the precursor alone, or a window's upper end, is therefore no sign that it's stable. In the other limit, if its carbon can also become graphite with no barrier, which may be too easy, the precursor alone first goes on depositing at 325 °C in rev-vdW-DF2. Only bare C atoms and chains become graphite, so any other fragments can jam the face, and delay that by over 100 K.", "rev-vdW-DF2": 323.0, "r²SCAN+rVV10": 323.0, "optB88-vdW": 323.0}, {"member": "Ni(Me-amd)2", "note": "Perhaps lower in rev-vdW-DF2, r²SCAN+rVV10, optB88-vdW and RPBE. Any metal from the precursor by itself grows at this compound face's rates, though it would soon cover the face, so such growth may be false. As the precursor lands, a ligand already lets go of much of its hold on the metal, so its binding includes that, and its first barriers aren't those of the whole molecule. Whether a search finds such a form is partly chance, and can make similar precursors' binding differ by over 2 eV. The precursor's carbon has no sink in the model's main runs, so any that stays shuts the face, and limits the growth by assumption. A lack of deposition by the precursor alone, or a window's upper end, is therefore no sign that it's stable. In the other limit, if its carbon can also become graphite with no barrier, which may be too easy, the precursor alone first goes on depositing at 150 °C in rev-vdW-DF2. Only bare C atoms and chains become graphite, so any other fragments can jam the face, and delay that by over 100 K.", "rev-vdW-DF2": 323.0, "r²SCAN+rVV10": 323.0, "optB88-vdW": 323.0, "RPBE": 323.0}, {"member": "Ni(acac)2", "note": "None up to 923 K in RPBE. Perhaps lower in rev-vdW-DF2, r²SCAN+rVV10 and optB88-vdW. Any metal from the precursor by itself grows at this compound face's rates, though it would soon cover the face, so such growth may be false. The precursor's carbon has no sink in the model's main runs, so any that stays shuts the face, and limits the growth by assumption. A lack of deposition by the precursor alone, or a window's upper end, is therefore no sign that it's stable. In the other limit, if its carbon can also become graphite with no barrier, which may be too easy, the precursor alone still stops up to 650 °C in rev-vdW-DF2. Other residues, or fragments that don't reach bare C, can still shut the face, so that is no sign of stability either. Near or below the simulated amounts of O*, DFT's layers rebuild the face or react, so their saturation is unsure, and a real face may go on reacting.", "rev-vdW-DF2": 323.0, "r²SCAN+rVV10": 323.0, "optB88-vdW": 323.0}, {"member": "Ni(dmap)2", "note": "Perhaps lower in rev-vdW-DF2, r²SCAN+rVV10 and optB88-vdW. With shared crowding, 448 K. As the precursor lands, a ligand already lets go of much of its hold on the metal, so its binding includes that, and its first barriers aren't those of the whole molecule. Whether a search finds such a form is partly chance, and can make similar precursors' binding differ by over 2 eV. The precursor's carbon has no sink in the model's main runs, so any that stays shuts the face, and limits the growth by assumption. A lack of deposition by the precursor alone, or a window's upper end, is therefore no sign that it's stable. In the other limit, if its carbon can also become graphite with no barrier, which may be too easy, the precursor alone still stops up to 650 °C in rev-vdW-DF2. Other residues, or fragments that don't reach bare C, can still shut the face, so that is no sign of stability either. Near or below the simulated amounts of O*, DFT's layers rebuild the face or react, so their saturation is unsure, and a real face may go on reacting.", "rev-vdW-DF2": 323.0, "r²SCAN+rVV10": 323.0, "optB88-vdW": 323.0}, {"member": "Ni(iPr-amd)2", "note": "None up to 923 K in RPBE. Perhaps lower in rev-vdW-DF2, r²SCAN+rVV10 and optB88-vdW. Any metal from the precursor by itself grows at this compound face's rates, though it would soon cover the face, so such growth may be false. At 550 to 600 °C in optB88-vdW the deposit rises in step with the precursor's dose, though the precursor alone deposits almost nothing. That run has only the shared steps, and may crowd the precursor's own O, N or Si differently, so either result may be false. As the precursor lands, a ligand already lets go of much of its hold on the metal, so its binding includes that, and its first barriers aren't those of the whole molecule. Whether a search finds such a form is partly chance, and can make similar precursors' binding differ by over 2 eV. The precursor's carbon has no sink in the model's main runs, so any that stays shuts the face, and limits the growth by assumption. A lack of deposition by the precursor alone, or a window's upper end, is therefore no sign that it's stable. In the other limit, if its carbon can also become graphite with no barrier, which may be too easy, the precursor alone first goes on depositing at 375 °C in rev-vdW-DF2. Only bare C atoms and chains become graphite, so any other fragments can jam the face, and delay that by over 100 K.", "rev-vdW-DF2": 323.0, "r²SCAN+rVV10": 323.0, "optB88-vdW": 323.0}, {"member": "Ni(iPr-dad)2", "note": "None up to 923 K in RPBE. Perhaps lower in rev-vdW-DF2, r²SCAN+rVV10 and optB88-vdW. Any metal from the precursor by itself grows at this compound face's rates, though it would soon cover the face, so such growth may be false. The precursor's carbon has no sink in the model's main runs, so any that stays shuts the face, and limits the growth by assumption. A lack of deposition by the precursor alone, or a window's upper end, is therefore no sign that it's stable. In the other limit, if its carbon can also become graphite with no barrier, which may be too easy, the precursor alone first goes on depositing at 375 °C in rev-vdW-DF2. Only bare C atoms and chains become graphite, so any other fragments can jam the face, and delay that by over 100 K.", "rev-vdW-DF2": 323.0, "r²SCAN+rVV10": 323.0, "optB88-vdW": 323.0}, {"member": "Ni(tmeda)Cl2", "note": "None up to 923 K in rev-vdW-DF2, r²SCAN+rVV10, optB88-vdW and RPBE. Any metal from the precursor by itself grows at this compound face's rates, though it would soon cover the face, so such growth may be false. The precursor's carbon has no sink in the model's main runs, so any that stays shuts the face, and limits the growth by assumption. A lack of deposition by the precursor alone, or a window's upper end, is therefore no sign that it's stable. In the other limit, if its carbon can also become graphite with no barrier, which may be too easy, the precursor alone first goes on depositing at 650 °C in rev-vdW-DF2. Only bare C atoms and chains become graphite, so any other fragments can jam the face, and delay that by over 100 K. Each functional takes free Ni(tmeda)Cl2 at its own lowest spin, with 0 unpaired electrons in rev-vdW-DF2, but 2 in r²SCAN+rVV10 and 2 in RPBE. On the face they all began from rev-vdW-DF2's spin, so one that favours another may bind it too weakly, by up to several tenths of an eV."}, {"member": "NiCp(NO)", "note": "With shared crowding, 548 K. The precursor's carbon has no sink in the model's main runs, so any that stays shuts the face, and limits the growth by assumption. A lack of deposition by the precursor alone, or a window's upper end, is therefore no sign that it's stable. In the other limit, if its carbon can also become graphite with no barrier, which may be too easy, the precursor alone still stops up to 650 °C in rev-vdW-DF2. Other residues, or fragments that don't reach bare C, can still shut the face, so that is no sign of stability either. Near or below the simulated amounts of N* and O*, DFT's layers rebuild the face or react, so their saturation is unsure, and a real face may go on reacting.", "rev-vdW-DF2": 373.0, "r²SCAN+rVV10": 373.0, "optB88-vdW": 373.0, "RPBE": 448.0}, {"member": "NiCp2", "note": "None up to 923 K in RPBE. Perhaps lower in rev-vdW-DF2, r²SCAN+rVV10 and optB88-vdW. The precursor's carbon has no sink in the model's main runs, so any that stays shuts the face, and limits the growth by assumption. A lack of deposition by the precursor alone, or a window's upper end, is therefore no sign that it's stable. In the other limit, if its carbon can also become graphite with no barrier, which may be too easy, the precursor alone first goes on depositing at 525 °C in rev-vdW-DF2. Only bare C atoms and chains become graphite, so any other fragments can jam the face, and delay that by over 100 K.", "rev-vdW-DF2": 323.0, "r²SCAN+rVV10": 323.0, "optB88-vdW": 323.0}]}, {"quantity": "the lowest temperature at which the precursor by itself goes on depositing if its carbon can also become graphite with no barrier, in K", "methods_and_checks": ["Our own mean-field simulations of thermal ALD on one face of the film, every 25 °C from 50 to 650 °C, with rate constants from plane-wave DFT: rev-vdW-DF2's structures and vibrations, and each functional's single points. Doses are 10 Pa of the precursor for 2 s and 100 Pa of each co-reactant for 10 s. optB88-vdW is close kin to rev-vdW-DF2, and RPBE has no dispersion, which can give a molecule a false barrier to landing. The model has only the film's own surface and buries free carbon only where a quantity says so, so it can miss the decomposition that ends a real window. It assumes that by-products never return, so that an uphill cycle can run, that a dose of Si or B limits itself, and that just one layer of a compound film can react in a cycle, and mixes freely. It also assumes that H and a co-reactant's own species don't crowd the precursor's, though in DFT's layers they do. Many windows rest on that, so a note gives rev-vdW-DF2's value with shared crowding where it differs. Each cycle has its own list of steps, whose choice can change a carbon-bearing precursor's growth hundreds of times, and decide whether there is any. A full layer can jam, since a step's products need their whole size in it, which can give a false lack of growth. Growth can be very sensitive to those sizes: making one residue 7% smaller cut one cycle's a hundredfold, and giving fragments that differ only in H their own sizes, in place of one, moved some onsets by over 200 K, in several functionals alike. Growth counts as the film's where it's near its composition, the precursor doesn't go on depositing with its residues, and no one foreign solid stays favoured, with over one atom a nm² of its foreign elements on the face, through all the doses (in unlimited growth, the precursor's) of the last cycle, or of most of the last ones where they swing. One usually is after some dose, so a real film may be impure. Growth doesn't count as self-limited where a longer dose of the precursor, or of a co-reactant with Al or Zn, was found to raise the deposit steeply, to several layers. All four functionals put every checked deposition from a halide, a carbonyl or RuO4 too far uphill, by about half of its enthalpy's mean size, so a lack of growth, or etching, may be false even where they agree. This model missed our pass mark against published processes (70% of each outcome right, and temperatures within 50 K, better than guessing their median and 75% in order). So did an earlier version, whose cases guided its changes. It ran at its own doses, on flat faces, and is fitted to no case, but wasn't built blind to any. Growth counted, self-limited or not, at any temperature that the paper tried, unless one foreign solid stayed favoured. The figures are rev-vdW-DF2's. Its new cases are too few for a pass. Of 6 processes that grew the metal, it grew it in 3, but all of those are just old cases with one more dose. In 6 that grew an oxide or a nitride, it grew no metal, but nothing else either. For 7 precursors, its temperatures of decomposition were a mean 219 K from the published ones (42% of the absolute temperature; +162 K with its sign), or 120 K (23%; +40 K) if their carbon can become graphite, against 85 K for guessing their median. Many of the published ones are only upper bounds, and one is disputed. On the old cases, which are no test of the changes, it grew the metal in 19 of the 24 that did (RPBE in 4, and rev-vdW-DF2 in 2 if every adsorbate crowds every other), and wrongly in 3 of the 11 that didn't. It was off by 78 K (16%; +58 K) in 18 lowest reported temperatures of growth, against 47 K for guessing, and by 267 K (50%; +255 K) in 8 of decomposition, or 126 K (24%; +37 K) with graphite, against 86 K. Temperatures outside 50 to 650 °C count as those ends, and without graphite 9 of the 15 precursors didn't decompose below 650 °C. Most of the processes that grew the metal burn the ligands of Ru, Rh or Ir, and none confirms the model's growth from a chloride, or of a silicide or an aluminide. The model also missed our pass mark on published processes for Co, Cu, Ni, Pt, W and four nitrides, with no silicide or aluminide among them. They were listed beforehand, but the model was then changed after runs on closely related cycles, and a few weren't calculated. In rev-vdW-DF2 it grew the metal in 13 of 15 that did (7 if every adsorbate crowds every other, and 4 in RPBE), though two of those were only a Cu precursor's own decomposition. The count stayed at 13 until more of nitrogen's steps were added, which made it 14, but that came after these results had been seen, so the gain is no test. It grew the metal in just 2 of 12 more that had been set aside as poorer tests. It grew a conducting nitride in 2 of 10 that did, and only from 450 °C. Of 28 that gave an oxide, another nitride or nothing, it wrongly grew the conductor in 11 (4 with that crowding), and nothing in 14. With O₂ or O₃ as the only co-reactant, all 12 processes of Co, Cu, Ni and W really gave oxides, but it gave the metal in 7. It was off by a mean 122 K (23% of the absolute temperature; +89 K with its sign) in 11 lowest reported temperatures of growth, most of all on the nitrides, against 79 K for guessing their median. In 11 temperatures of decomposition, many only bounds and none on Cu or Ni, it was off by 264 K (51%; +264 K), or 135 K (26%; +84 K) with graphite, against 66 K. Those figures count as 650 °C the 2 that didn't grow below that, and the 7 that didn't decompose (1 with graphite)."], "members": [{"member": "Ni(CH2CHCH2)2", "note": "With shared crowding, 673 K. Any metal from the precursor by itself grows at this compound face's rates, though it would soon cover the face, so such growth may be false. The precursor's carbon has no sink in the model's main runs, so any that stays shuts the face, and limits the growth by assumption. A lack of deposition by the precursor alone, or a window's upper end, is therefore no sign that it's stable. In the other limit, if its carbon can also become graphite with no barrier, which may be too easy, the precursor alone first goes on depositing at 325 °C in rev-vdW-DF2. Only bare C atoms and chains become graphite, so any other fragments can jam the face, and delay that by over 100 K.", "RPBE": 623.0}, {"member": "Ni(CH2CHCH2)Cp", "note": "No temperature can be given in rev-vdW-DF2, r²SCAN+rVV10 and optB88-vdW. With shared crowding, 923 K. The precursor's carbon has no sink in the model's main runs, so any that stays shuts the face, and limits the growth by assumption. A lack of deposition by the precursor alone, or a window's upper end, is therefore no sign that it's stable. In the other limit, if its carbon can also become graphite with no barrier, which may be too easy, the precursor alone still stops up to 650 °C in rev-vdW-DF2. Other residues, or fragments that don't reach bare C, can still shut the face, so that is no sign of stability either.", "RPBE": 923.0}, {"member": "Ni(CO)4", "note": "No temperature can be given in RPBE. Any metal from the precursor by itself grows at this compound face's rates, though it would soon cover the face, so such growth may be false. The precursor's carbon has no sink in the model's main runs, so any that stays shuts the face, and limits the growth by assumption. A lack of deposition by the precursor alone, or a window's upper end, is therefore no sign that it's stable. In the other limit, if its carbon can also become graphite with no barrier, which may be too easy, the precursor alone first goes on depositing at 250 °C in rev-vdW-DF2. Only bare C atoms and chains become graphite, so any other fragments can jam the face, and delay that by over 100 K.", "rev-vdW-DF2": 523.0, "r²SCAN+rVV10": 548.0, "optB88-vdW": 548.0}, {"member": "Ni(EtCp)2", "note": "No temperature can be given in RPBE. With shared crowding, none. Any metal from the precursor by itself grows at this compound face's rates, though it would soon cover the face, so such growth may be false. The precursor's carbon has no sink in the model's main runs, so any that stays shuts the face, and limits the growth by assumption. A lack of deposition by the precursor alone, or a window's upper end, is therefore no sign that it's stable. In the other limit, if its carbon can also become graphite with no barrier, which may be too easy, the precursor alone first goes on depositing at 325 °C in rev-vdW-DF2. Only bare C atoms and chains become graphite, so any other fragments can jam the face, and delay that by over 100 K.", "r²SCAN+rVV10": 698.0, "optB88-vdW": 573.0}, {"member": "Ni(Me-amd)2", "note": "With shared crowding, 448 K. Any metal from the precursor by itself grows at this compound face's rates, though it would soon cover the face, so such growth may be false. As the precursor lands, a ligand already lets go of much of its hold on the metal, so its binding includes that, and its first barriers aren't those of the whole molecule. Whether a search finds such a form is partly chance, and can make similar precursors' binding differ by over 2 eV. The precursor's carbon has no sink in the model's main runs, so any that stays shuts the face, and limits the growth by assumption. A lack of deposition by the precursor alone, or a window's upper end, is therefore no sign that it's stable. In the other limit, if its carbon can also become graphite with no barrier, which may be too easy, the precursor alone first goes on depositing at 150 °C in rev-vdW-DF2. Only bare C atoms and chains become graphite, so any other fragments can jam the face, and delay that by over 100 K.", "rev-vdW-DF2": 423.0, "r²SCAN+rVV10": 423.0, "optB88-vdW": 448.0, "RPBE": 523.0}, {"member": "Ni(acac)2", "note": "No temperature can be given in rev-vdW-DF2, r²SCAN+rVV10, optB88-vdW and RPBE. Any metal from the precursor by itself grows at this compound face's rates, though it would soon cover the face, so such growth may be false. The precursor's carbon has no sink in the model's main runs, so any that stays shuts the face, and limits the growth by assumption. A lack of deposition by the precursor alone, or a window's upper end, is therefore no sign that it's stable. In the other limit, if its carbon can also become graphite with no barrier, which may be too easy, the precursor alone still stops up to 650 °C in rev-vdW-DF2. Other residues, or fragments that don't reach bare C, can still shut the face, so that is no sign of stability either. Near or below the simulated amounts of O*, DFT's layers rebuild the face or react, so their saturation is unsure, and a real face may go on reacting."}, {"member": "Ni(dmap)2", "note": "No temperature can be given in rev-vdW-DF2, r²SCAN+rVV10, optB88-vdW and RPBE. As the precursor lands, a ligand already lets go of much of its hold on the metal, so its binding includes that, and its first barriers aren't those of the whole molecule. Whether a search finds such a form is partly chance, and can make similar precursors' binding differ by over 2 eV. The precursor's carbon has no sink in the model's main runs, so any that stays shuts the face, and limits the growth by assumption. A lack of deposition by the precursor alone, or a window's upper end, is therefore no sign that it's stable. In the other limit, if its carbon can also become graphite with no barrier, which may be too easy, the precursor alone still stops up to 650 °C in rev-vdW-DF2. Other residues, or fragments that don't reach bare C, can still shut the face, so that is no sign of stability either. Near or below the simulated amounts of O*, DFT's layers rebuild the face or react, so their saturation is unsure, and a real face may go on reacting."}, {"member": "Ni(iPr-amd)2", "note": "No temperature can be given in RPBE. Any metal from the precursor by itself grows at this compound face's rates, though it would soon cover the face, so such growth may be false. At 550 to 600 °C in optB88-vdW the deposit rises in step with the precursor's dose, though the precursor alone deposits almost nothing. That run has only the shared steps, and may crowd the precursor's own O, N or Si differently, so either result may be false. As the precursor lands, a ligand already lets go of much of its hold on the metal, so its binding includes that, and its first barriers aren't those of the whole molecule. Whether a search finds such a form is partly chance, and can make similar precursors' binding differ by over 2 eV. The precursor's carbon has no sink in the model's main runs, so any that stays shuts the face, and limits the growth by assumption. A lack of deposition by the precursor alone, or a window's upper end, is therefore no sign that it's stable. In the other limit, if its carbon can also become graphite with no barrier, which may be too easy, the precursor alone first goes on depositing at 375 °C in rev-vdW-DF2. Only bare C atoms and chains become graphite, so any other fragments can jam the face, and delay that by over 100 K.", "rev-vdW-DF2": 648.0, "r²SCAN+rVV10": 698.0, "optB88-vdW": 673.0}, {"member": "Ni(iPr-dad)2", "note": "No temperature can be given in RPBE. With shared crowding, none. Any metal from the precursor by itself grows at this compound face's rates, though it would soon cover the face, so such growth may be false. The precursor's carbon has no sink in the model's main runs, so any that stays shuts the face, and limits the growth by assumption. A lack of deposition by the precursor alone, or a window's upper end, is therefore no sign that it's stable. In the other limit, if its carbon can also become graphite with no barrier, which may be too easy, the precursor alone first goes on depositing at 375 °C in rev-vdW-DF2. Only bare C atoms and chains become graphite, so any other fragments can jam the face, and delay that by over 100 K.", "rev-vdW-DF2": 648.0, "r²SCAN+rVV10": 698.0, "optB88-vdW": 673.0}, {"member": "Ni(tmeda)Cl2", "note": "No temperature can be given in r²SCAN+rVV10. With shared crowding, 898 K. Any metal from the precursor by itself grows at this compound face's rates, though it would soon cover the face, so such growth may be false. The precursor's carbon has no sink in the model's main runs, so any that stays shuts the face, and limits the growth by assumption. A lack of deposition by the precursor alone, or a window's upper end, is therefore no sign that it's stable. In the other limit, if its carbon can also become graphite with no barrier, which may be too easy, the precursor alone first goes on depositing at 650 °C in rev-vdW-DF2. Only bare C atoms and chains become graphite, so any other fragments can jam the face, and delay that by over 100 K. Each functional takes free Ni(tmeda)Cl2 at its own lowest spin, with 0 unpaired electrons in rev-vdW-DF2, but 2 in r²SCAN+rVV10 and 2 in RPBE. On the face they all began from rev-vdW-DF2's spin, so one that favours another may bind it too weakly, by up to several tenths of an eV.", "rev-vdW-DF2": 923.0, "optB88-vdW": 898.0, "RPBE": 848.0}, {"member": "NiCp(NO)", "note": "No temperature can be given in rev-vdW-DF2, r²SCAN+rVV10, optB88-vdW and RPBE. With shared crowding, 798 K. The precursor's carbon has no sink in the model's main runs, so any that stays shuts the face, and limits the growth by assumption. A lack of deposition by the precursor alone, or a window's upper end, is therefore no sign that it's stable. In the other limit, if its carbon can also become graphite with no barrier, which may be too easy, the precursor alone still stops up to 650 °C in rev-vdW-DF2. Other residues, or fragments that don't reach bare C, can still shut the face, so that is no sign of stability either. Near or below the simulated amounts of N* and O*, DFT's layers rebuild the face or react, so their saturation is unsure, and a real face may go on reacting."}, {"member": "NiCp2", "note": "No temperature can be given in RPBE. With shared crowding, 823 K. The precursor's carbon has no sink in the model's main runs, so any that stays shuts the face, and limits the growth by assumption. A lack of deposition by the precursor alone, or a window's upper end, is therefore no sign that it's stable. In the other limit, if its carbon can also become graphite with no barrier, which may be too easy, the precursor alone first goes on depositing at 525 °C in rev-vdW-DF2. Only bare C atoms and chains become graphite, so any other fragments can jam the face, and delay that by over 100 K.", "rev-vdW-DF2": 798.0, "r²SCAN+rVV10": 773.0, "optB88-vdW": 773.0}]}, {"quantity": "the width of the film's window of self-limited growth up to 400 °C, in K (25 for each temperature in it)", "methods_and_checks": ["Our own mean-field simulations of thermal ALD on one face of the film, every 25 °C from 50 to 650 °C, with rate constants from plane-wave DFT: rev-vdW-DF2's structures and vibrations, and each functional's single points. Doses are 10 Pa of the precursor for 2 s and 100 Pa of each co-reactant for 10 s. optB88-vdW is close kin to rev-vdW-DF2, and RPBE has no dispersion, which can give a molecule a false barrier to landing. The model has only the film's own surface and buries free carbon only where a quantity says so, so it can miss the decomposition that ends a real window. It assumes that by-products never return, so that an uphill cycle can run, that a dose of Si or B limits itself, and that just one layer of a compound film can react in a cycle, and mixes freely. It also assumes that H and a co-reactant's own species don't crowd the precursor's, though in DFT's layers they do. Many windows rest on that, so a note gives rev-vdW-DF2's value with shared crowding where it differs. Each cycle has its own list of steps, whose choice can change a carbon-bearing precursor's growth hundreds of times, and decide whether there is any. A full layer can jam, since a step's products need their whole size in it, which can give a false lack of growth. Growth can be very sensitive to those sizes: making one residue 7% smaller cut one cycle's a hundredfold, and giving fragments that differ only in H their own sizes, in place of one, moved some onsets by over 200 K, in several functionals alike. Growth counts as the film's where it's near its composition, the precursor doesn't go on depositing with its residues, and no one foreign solid stays favoured, with over one atom a nm² of its foreign elements on the face, through all the doses (in unlimited growth, the precursor's) of the last cycle, or of most of the last ones where they swing. One usually is after some dose, so a real film may be impure. Growth doesn't count as self-limited where a longer dose of the precursor, or of a co-reactant with Al or Zn, was found to raise the deposit steeply, to several layers. All four functionals put every checked deposition from a halide, a carbonyl or RuO4 too far uphill, by about half of its enthalpy's mean size, so a lack of growth, or etching, may be false even where they agree. This model missed our pass mark against published processes (70% of each outcome right, and temperatures within 50 K, better than guessing their median and 75% in order). So did an earlier version, whose cases guided its changes. It ran at its own doses, on flat faces, and is fitted to no case, but wasn't built blind to any. Growth counted, self-limited or not, at any temperature that the paper tried, unless one foreign solid stayed favoured. The figures are rev-vdW-DF2's. Its new cases are too few for a pass. Of 6 processes that grew the metal, it grew it in 3, but all of those are just old cases with one more dose. In 6 that grew an oxide or a nitride, it grew no metal, but nothing else either. For 7 precursors, its temperatures of decomposition were a mean 219 K from the published ones (42% of the absolute temperature; +162 K with its sign), or 120 K (23%; +40 K) if their carbon can become graphite, against 85 K for guessing their median. Many of the published ones are only upper bounds, and one is disputed. On the old cases, which are no test of the changes, it grew the metal in 19 of the 24 that did (RPBE in 4, and rev-vdW-DF2 in 2 if every adsorbate crowds every other), and wrongly in 3 of the 11 that didn't. It was off by 78 K (16%; +58 K) in 18 lowest reported temperatures of growth, against 47 K for guessing, and by 267 K (50%; +255 K) in 8 of decomposition, or 126 K (24%; +37 K) with graphite, against 86 K. Temperatures outside 50 to 650 °C count as those ends, and without graphite 9 of the 15 precursors didn't decompose below 650 °C. Most of the processes that grew the metal burn the ligands of Ru, Rh or Ir, and none confirms the model's growth from a chloride, or of a silicide or an aluminide. The model also missed our pass mark on published processes for Co, Cu, Ni, Pt, W and four nitrides, with no silicide or aluminide among them. They were listed beforehand, but the model was then changed after runs on closely related cycles, and a few weren't calculated. In rev-vdW-DF2 it grew the metal in 13 of 15 that did (7 if every adsorbate crowds every other, and 4 in RPBE), though two of those were only a Cu precursor's own decomposition. The count stayed at 13 until more of nitrogen's steps were added, which made it 14, but that came after these results had been seen, so the gain is no test. It grew the metal in just 2 of 12 more that had been set aside as poorer tests. It grew a conducting nitride in 2 of 10 that did, and only from 450 °C. Of 28 that gave an oxide, another nitride or nothing, it wrongly grew the conductor in 11 (4 with that crowding), and nothing in 14. With O₂ or O₃ as the only co-reactant, all 12 processes of Co, Cu, Ni and W really gave oxides, but it gave the metal in 7. It was off by a mean 122 K (23% of the absolute temperature; +89 K with its sign) in 11 lowest reported temperatures of growth, most of all on the nitrides, against 79 K for guessing their median. In 11 temperatures of decomposition, many only bounds and none on Cu or Ni, it was off by 264 K (51%; +264 K), or 135 K (26%; +84 K) with graphite, against 66 K. Those figures count as 650 °C the 2 that didn't grow below that, and the 7 that didn't decompose (1 with graphite)."], "members": [{"member": "Ni(CH2CHCH2)2", "note": "Any metal from the precursor by itself grows at this compound face's rates, though it would soon cover the face, so such growth may be false. The precursor's carbon has no sink in the model's main runs, so any that stays shuts the face, and limits the growth by assumption. A lack of deposition by the precursor alone, or a window's upper end, is therefore no sign that it's stable. In the other limit, if its carbon can also become graphite with no barrier, which may be too easy, the precursor alone first goes on depositing at 325 °C in rev-vdW-DF2. Only bare C atoms and chains become graphite, so any other fragments can jam the face, and delay that by over 100 K. Growth counts as self-limited at 325 to 375 °C in optB88-vdW, though it's unlimited at a lower temperature. Only thresholds tell the two apart, so it may still rise in step with the dose. In rev-vdW-DF2 at 350 to 400 °C a dose converts or removes nearly all of the main solid in the one layer within reach, so with a deeper reach it might go on.", "rev-vdW-DF2": 0.0, "r²SCAN+rVV10": 0.0, "optB88-vdW": 0.0, "RPBE": 0.0}, {"member": "Ni(CH2CHCH2)Cp", "note": "The precursor's carbon has no sink in the model's main runs, so any that stays shuts the face, and limits the growth by assumption. A lack of deposition by the precursor alone, or a window's upper end, is therefore no sign that it's stable. In the other limit, if its carbon can also become graphite with no barrier, which may be too easy, the precursor alone still stops up to 650 °C in rev-vdW-DF2. Other residues, or fragments that don't reach bare C, can still shut the face, so that is no sign of stability either.", "rev-vdW-DF2": 0.0, "r²SCAN+rVV10": 0.0, "optB88-vdW": 0.0, "RPBE": 0.0}, {"member": "Ni(CO)4", "note": "Any metal from the precursor by itself grows at this compound face's rates, though it would soon cover the face, so such growth may be false. The precursor's carbon has no sink in the model's main runs, so any that stays shuts the face, and limits the growth by assumption. A lack of deposition by the precursor alone, or a window's upper end, is therefore no sign that it's stable. In the other limit, if its carbon can also become graphite with no barrier, which may be too easy, the precursor alone first goes on depositing at 250 °C in rev-vdW-DF2. Only bare C atoms and chains become graphite, so any other fragments can jam the face, and delay that by over 100 K. At 375 °C in rev-vdW-DF2 the cycles don't settle, but swing, and their mean is given. Such swings need the model's uniform layer, and may not be real. In rev-vdW-DF2 at 325 to 400 °C a dose converts or removes nearly all of the main solid in the one layer within reach, so with a deeper reach it might go on.", "rev-vdW-DF2": 0.0, "r²SCAN+rVV10": 0.0, "optB88-vdW": 0.0, "RPBE": 0.0}, {"member": "Ni(EtCp)2", "note": "Any metal from the precursor by itself grows at this compound face's rates, though it would soon cover the face, so such growth may be false. The precursor's carbon has no sink in the model's main runs, so any that stays shuts the face, and limits the growth by assumption. A lack of deposition by the precursor alone, or a window's upper end, is therefore no sign that it's stable. In the other limit, if its carbon can also become graphite with no barrier, which may be too easy, the precursor alone first goes on depositing at 325 °C in rev-vdW-DF2. Only bare C atoms and chains become graphite, so any other fragments can jam the face, and delay that by over 100 K.", "rev-vdW-DF2": 0.0, "r²SCAN+rVV10": 0.0, "optB88-vdW": 0.0, "RPBE": 0.0}, {"member": "Ni(Me-amd)2", "note": "Any metal from the precursor by itself grows at this compound face's rates, though it would soon cover the face, so such growth may be false. As the precursor lands, a ligand already lets go of much of its hold on the metal, so its binding includes that, and its first barriers aren't those of the whole molecule. Whether a search finds such a form is partly chance, and can make similar precursors' binding differ by over 2 eV. The precursor's carbon has no sink in the model's main runs, so any that stays shuts the face, and limits the growth by assumption. A lack of deposition by the precursor alone, or a window's upper end, is therefore no sign that it's stable. In the other limit, if its carbon can also become graphite with no barrier, which may be too easy, the precursor alone first goes on depositing at 150 °C in rev-vdW-DF2. Only bare C atoms and chains become graphite, so any other fragments can jam the face, and delay that by over 100 K. ", "rev-vdW-DF2": 0.0, "r²SCAN+rVV10": 0.0, "optB88-vdW": 0.0, "RPBE": 0.0}, {"member": "Ni(PF3)4", "rev-vdW-DF2": 0.0, "r²SCAN+rVV10": 0.0, "optB88-vdW": 0.0, "RPBE": 0.0}, {"member": "Ni(acac)2", "note": "Any metal from the precursor by itself grows at this compound face's rates, though it would soon cover the face, so such growth may be false. The precursor's carbon has no sink in the model's main runs, so any that stays shuts the face, and limits the growth by assumption. A lack of deposition by the precursor alone, or a window's upper end, is therefore no sign that it's stable. In the other limit, if its carbon can also become graphite with no barrier, which may be too easy, the precursor alone still stops up to 650 °C in rev-vdW-DF2. Other residues, or fragments that don't reach bare C, can still shut the face, so that is no sign of stability either. Near or below the simulated amounts of O*, DFT's layers rebuild the face or react, so their saturation is unsure, and a real face may go on reacting.", "rev-vdW-DF2": 0.0, "r²SCAN+rVV10": 0.0, "optB88-vdW": 0.0, "RPBE": 0.0}, {"member": "Ni(dmap)2", "note": "As the precursor lands, a ligand already lets go of much of its hold on the metal, so its binding includes that, and its first barriers aren't those of the whole molecule. Whether a search finds such a form is partly chance, and can make similar precursors' binding differ by over 2 eV. The precursor's carbon has no sink in the model's main runs, so any that stays shuts the face, and limits the growth by assumption. A lack of deposition by the precursor alone, or a window's upper end, is therefore no sign that it's stable. In the other limit, if its carbon can also become graphite with no barrier, which may be too easy, the precursor alone still stops up to 650 °C in rev-vdW-DF2. Other residues, or fragments that don't reach bare C, can still shut the face, so that is no sign of stability either. Near or below the simulated amounts of O*, DFT's layers rebuild the face or react, so their saturation is unsure, and a real face may go on reacting.", "rev-vdW-DF2": 0.0, "r²SCAN+rVV10": 0.0, "optB88-vdW": 0.0, "RPBE": 0.0}, {"member": "Ni(iPr-amd)2", "note": "Any metal from the precursor by itself grows at this compound face's rates, though it would soon cover the face, so such growth may be false. At 550 to 600 °C in optB88-vdW the deposit rises in step with the precursor's dose, though the precursor alone deposits almost nothing. That run has only the shared steps, and may crowd the precursor's own O, N or Si differently, so either result may be false. As the precursor lands, a ligand already lets go of much of its hold on the metal, so its binding includes that, and its first barriers aren't those of the whole molecule. Whether a search finds such a form is partly chance, and can make similar precursors' binding differ by over 2 eV. The precursor's carbon has no sink in the model's main runs, so any that stays shuts the face, and limits the growth by assumption. A lack of deposition by the precursor alone, or a window's upper end, is therefore no sign that it's stable. In the other limit, if its carbon can also become graphite with no barrier, which may be too easy, the precursor alone first goes on depositing at 375 °C in rev-vdW-DF2. Only bare C atoms and chains become graphite, so any other fragments can jam the face, and delay that by over 100 K.", "rev-vdW-DF2": 0.0, "r²SCAN+rVV10": 0.0, "optB88-vdW": 0.0, "RPBE": 0.0}, {"member": "Ni(iPr-dad)2", "note": "Any metal from the precursor by itself grows at this compound face's rates, though it would soon cover the face, so such growth may be false. The precursor's carbon has no sink in the model's main runs, so any that stays shuts the face, and limits the growth by assumption. A lack of deposition by the precursor alone, or a window's upper end, is therefore no sign that it's stable. In the other limit, if its carbon can also become graphite with no barrier, which may be too easy, the precursor alone first goes on depositing at 375 °C in rev-vdW-DF2. Only bare C atoms and chains become graphite, so any other fragments can jam the face, and delay that by over 100 K. Growth counts as self-limited at 650 °C in rev-vdW-DF2, though it's unlimited at a lower temperature. Only thresholds tell the two apart, so it may still rise in step with the dose.", "rev-vdW-DF2": 0.0, "r²SCAN+rVV10": 0.0, "optB88-vdW": 0.0, "RPBE": 0.0}, {"member": "Ni(tmeda)Cl2", "note": "At 650 °C in RPBE the deposit's ratio of Si to Ni is over an eighth off 1, so some or all of it is another silicide or the metal, though it counts as NiSi. Any metal from the precursor by itself grows at this compound face's rates, though it would soon cover the face, so such growth may be false. The precursor's carbon has no sink in the model's main runs, so any that stays shuts the face, and limits the growth by assumption. A lack of deposition by the precursor alone, or a window's upper end, is therefore no sign that it's stable. In the other limit, if its carbon can also become graphite with no barrier, which may be too easy, the precursor alone first goes on depositing at 650 °C in rev-vdW-DF2. Only bare C atoms and chains become graphite, so any other fragments can jam the face, and delay that by over 100 K. Each functional takes free Ni(tmeda)Cl2 at its own lowest spin, with 0 unpaired electrons in rev-vdW-DF2, but 2 in r²SCAN+rVV10 and 2 in RPBE. On the face they all began from rev-vdW-DF2's spin, so one that favours another may bind it too weakly, by up to several tenths of an eV. In rev-vdW-DF2 at 275 to 400 °C a dose converts or removes nearly all of the main solid in the one layer within reach, so with a deeper reach it might go on.", "rev-vdW-DF2": 0.0, "r²SCAN+rVV10": 0.0, "optB88-vdW": 0.0, "RPBE": 0.0}, {"member": "NiCl2", "note": "For this halide the functionals may err downhill. rev-vdW-DF2's enthalpy of NiCl2(g) → Ni(s) + Cl2(g) at 25 °C is 0.29 eV, 63% under CCSD(T)'s 0.78 (which uses the metal's measured sublimation), and optB88-vdW's is near it. So their growth, above all by the precursor alone, may be false or begin too cold. Any metal from the precursor by itself grows at this compound face's rates, though it would soon cover the face, so such growth may be false. In rev-vdW-DF2 NiCl2's dose is over 10,000 times its vapour pressure at 50 to 275 °C, so it would probably just condense there. The model doesn't let it, so any growth there may be false. In rev-vdW-DF2 at 350 to 400 °C a dose converts or removes nearly all of the main solid in the one layer within reach, so with a deeper reach it might go on.", "rev-vdW-DF2": 0.0, "r²SCAN+rVV10": 0.0, "optB88-vdW": 0.0, "RPBE": 0.0}, {"member": "NiCp(NO)", "note": "The precursor's carbon has no sink in the model's main runs, so any that stays shuts the face, and limits the growth by assumption. A lack of deposition by the precursor alone, or a window's upper end, is therefore no sign that it's stable. In the other limit, if its carbon can also become graphite with no barrier, which may be too easy, the precursor alone still stops up to 650 °C in rev-vdW-DF2. Other residues, or fragments that don't reach bare C, can still shut the face, so that is no sign of stability either. Near or below the simulated amounts of N* and O*, DFT's layers rebuild the face or react, so their saturation is unsure, and a real face may go on reacting.", "rev-vdW-DF2": 0.0, "r²SCAN+rVV10": 0.0, "optB88-vdW": 0.0, "RPBE": 0.0}, {"member": "NiCp2", "note": "The precursor's carbon has no sink in the model's main runs, so any that stays shuts the face, and limits the growth by assumption. A lack of deposition by the precursor alone, or a window's upper end, is therefore no sign that it's stable. In the other limit, if its carbon can also become graphite with no barrier, which may be too easy, the precursor alone first goes on depositing at 525 °C in rev-vdW-DF2. Only bare C atoms and chains become graphite, so any other fragments can jam the face, and delay that by over 100 K.", "rev-vdW-DF2": 0.0, "r²SCAN+rVV10": 0.0, "optB88-vdW": 0.0, "RPBE": 0.0}], "agreement": {"margin": 25.0, "all methods but RPBE": {"on_each_member's_sign": {"agree": 0, "disagree": 0, "too_close_to_tell": 14}, "on_each_pair's_order": {"agree": 0, "disagree": 0, "too_close_to_tell": 91}}, "all methods": {"on_each_member's_sign": {"agree": 0, "disagree": 0, "too_close_to_tell": 14}, "on_each_pair's_order": {"agree": 0, "disagree": 0, "too_close_to_tell": 91}}, "r²SCAN+rVV10 against rev-vdW-DF2": {"on_each_member's_sign": {"agree": 0, "disagree": 0, "too_close_to_tell": 14}, "on_each_pair's_order": {"agree": 0, "disagree": 0, "too_close_to_tell": 91}, "mean_difference": 0.0, "mean_absolute_difference_as_percent_of_the_mean_size": null, "mean_absolute_difference_in_changes_between_members_as_percent_of_their_mean_size": null}, "optB88-vdW against rev-vdW-DF2": {"on_each_member's_sign": {"agree": 0, "disagree": 0, "too_close_to_tell": 14}, "on_each_pair's_order": {"agree": 0, "disagree": 0, "too_close_to_tell": 91}, "mean_difference": 0.0, "mean_absolute_difference_as_percent_of_the_mean_size": null, "mean_absolute_difference_in_changes_between_members_as_percent_of_their_mean_size": null}, "RPBE against rev-vdW-DF2": {"on_each_member's_sign": {"agree": 0, "disagree": 0, "too_close_to_tell": 14}, "on_each_pair's_order": {"agree": 0, "disagree": 0, "too_close_to_tell": 91}, "mean_difference": 0.0, "mean_absolute_difference_as_percent_of_the_mean_size": null, "mean_absolute_difference_in_changes_between_members_as_percent_of_their_mean_size": null}}}]}